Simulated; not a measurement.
{"property": "ideal compressive strength", "host": "HfO2", "host_structure": "baddeleyite", "load": "compression along [0 0 1]", "series": ["Ideal strengths of baddeleyite HfO2", "The ideal strength of baddeleyite crystals in compression along [0 0 1]"], "definition": "The crystal is shortened along [0 0 1], which is z, with its atoms and the other five stresses relaxed. The stress and strain along z count as positive in compression. The x axis is along [0 1 0]. The ideal strength is the first peak of the true stress against the engineering strain, along a path that keeps the cell's periodicity and the symmetry that the load leaves. It is an upper bound for a crystal with no defects, and real ones usually fail far below it.", "method": "r²SCAN, PBEsol and RPBE each relaxed the crystal and followed its own path, in VASP 6.6.1 (a patched build), in a cell of 12 atoms with 160 k-points and Gaussian smearing of 0.07 eV. All values are from plane waves to 600 eV and the PAW datasets Hf_sv_GW and O_GW_new. Stresses were corrected for the basis's Pulay stress. An optimiser of ours relaxed whatever the load's symmetry leaves free, until what was left should change the stress by about 1% or 0.02 GPa, though a point, even the peak, can be some 6% high where the crystal is about to give way. A fall of under 2% or 0.03 GPa isn't counted as a peak. The peak is the highest calculated point, so its strain can be off by half a step, and its stress can be about 2% low. The runs had no spin, and at the highest stress a start from parallel moments found no lower state. r²SCAN's path was tested near its highest stress, and further back if it was unstable there. The test took the phonons by finite displacements (Phonopy), at the 2 wavevectors of a supercell of 24 atoms with 32 k-points, and long waves in every direction from the elastic constants under that stress. It misses instabilities at other wavevectors, and any that has healed by that strain. Wavevectors are in the conventional cell's reciprocal vectors. A long wave's stiffness isn't given where a phonon at Γ is imaginary. Gaps are those on the k-mesh. There is no spin–orbit coupling, zero-point motion or temperature.", "known_errors": "Values of this sort haven't been checked against measurements. In a sample of cases, a finer k-mesh with less smearing moved most peaks by under 1%, but several metals' by up to 7%. Where a curve pauses, the mesh can also decide whether that pause counts as the first peak, and so change the value severalfold. Single points in a second code, our DFT code, on the same structures gave most peak stresses within 2%, and all over 1 GPa within 6%.", "doubts": ["Some of these results are doubtful; see the notes after them."], "peak_stress_GPa": {"r2SCAN": null, "PBEsol": null, "RPBE": 68.1}, "agreement": "Fewer than two methods gave a value.", "strain_at_the_peak_percent": {"r2SCAN": null, "PBEsol": null, "RPBE": 24.0}, "how_the_path_ends": {"r2SCAN": "The stress hadn't clearly fallen at a strain of 30.0%, where the path was ended. Its highest was 97.0 GPa.", "PBEsol": "The stress hadn't clearly fallen at a strain of 30.0%, where the path was ended. Its highest was 85.0 GPa.", "RPBE": "The stress drops by a few per cent between the peak and a strain of 24.5%, and then begins to rise again. It then rises again, to at least 81.0 GPa at a strain of 30.0%."}, "earlier_instability": "In r²SCAN the path becomes unstable at about 19.0% strain and 43.7 GPa, which is 45% of its highest stress, by a soft phonon at Γ. Beyond that the crystal would leave this path. It may fail there, or turn into a less symmetric form that carries more, which wasn't followed.", "unstrained_crystal": {"space_group": "P2_1/c (14)", "conventional_cell_to_which_the_indices_refer": {"r2SCAN": {"a_ang": 5.109, "b_ang": 5.18, "c_ang": 5.281, "beta": 99.51}, "PBEsol": {"a_ang": 5.096, "b_ang": 5.178, "c_ang": 5.265, "beta": 99.64}, "RPBE": {"a_ang": 5.199, "b_ang": 5.238, "c_ang": 5.393, "beta": 99.74}}, "modulus_under_this_load_from_the_elastic_constants_r2SCAN_GPa": 203, "the_same_from_a_parabola_through_the_path's_first_three_points_r2SCAN_GPa": 208, "structure_r2SCAN": {"cell_ang": [[0.0, -5.038, -0.844], [5.18, 0.0, 0.0], [0.0, 0.0, 5.281]], "atoms_ang": ["Hf 0.217 -1.394 0.864", "Hf 2.807 -3.645 0.932", "Hf 4.963 -3.645 3.573", "Hf 2.373 -1.394 3.505", "O 1.741 -0.358 1.747", "O 4.331 -4.680 0.049", "O 3.439 -4.680 2.690", "O 0.849 -0.358 4.387", "O 3.926 -2.256 2.155", "O 1.336 -2.782 -0.359", "O 1.254 -2.782 2.282", "O 3.844 -2.256 4.795"]}}, "path_r2SCAN": {"columns": ["strain_percent", "stress_GPa", "energy_meV_per_atom", "volume_change_percent", "strain_along_x_percent", "strain_along_y_percent", "the_Hf–O_bond_that_stretches_most_ang", "gap_eV"], "rows": ["0.0 | 0.0 | 0.0 | 0.0 | 0.0 | 0.0 | 2.043 | 4.55", "0.8 | 1.62 | 0.5 | -0.5 | 0.3 | 0.0 | 2.047 | 4.57", "2.0 | 3.88 | 2.9 | -1.3 | 0.7 | 0.1 | 2.055 | 4.66", "4.0 | 7.62 | 11.3 | -2.6 | 1.2 | 0.2 | 2.067 | 4.88", "6.0 | 11.4 | 25.2 | -4.0 | 1.7 | 0.4 | 2.079 | 5.04", "8.0 | 14.8 | 44.5 | -5.4 | 2.1 | 0.7 | 2.09 | 4.89", "10.0 | 18.0 | 68.9 | -6.9 | 2.4 | 1.0 | 2.1 | 4.64", "12.0 | 20.1 | 97.3 | -8.5 | 2.7 | 1.3 | 2.107 | 4.24", "14.0 | 21.4 | 128.4 | -10.0 | 2.9 | 1.6 | 2.115 | 3.56", "16.0 | 27.2 | 163.5 | -11.4 | 3.3 | 2.2 | 2.127 | 2.91", "16.5 | 29.5 | 174.2 | -11.7 | 3.3 | 2.4 | 2.132 | 2.74", "17.0 | 32.0 | 185.9 | -12.0 | 3.4 | 2.6 | 2.137 | 2.58", "18.0 | 37.5 | 212.4 | -12.5 | 3.7 | 2.8 | 2.145 | 2.24", "20.0 | 50.3 | 279.6 | -13.6 | 4.2 | 3.5 | 2.161 | 1.52", "22.0 | 66.0 | 369.7 | -14.8 | 4.7 | 4.3 | 2.18 | 0.74", "24.0 | 83.9 | 487.6 | -15.8 | 5.4 | 5.2 | 2.201 | 0.0", "25.0 | 87.8 | 556.6 | -15.9 | 6.1 | 5.7 | 2.217 | 0.0", "25.5 | 89.7 | 592.2 | -15.8 | 6.6 | 6.0 | 2.226 | 0.0", "26.0 | 89.6 | 629.1 | -15.8 | 6.9 | 6.5 | 2.235 | 0.0", "27.0 | 88.0 | 702.5 | -15.5 | 7.8 | 7.3 | 2.254 | 0.0", "28.0 | 88.3 | 776.1 | -15.3 | 8.7 | 8.2 | 2.271 | 0.0", "30.0 | 97.0 | 934.5 | -15.2 | 10.3 | 9.8 | 2.303 | 0.0"]}, "tests_of_stability_r2SCAN": {"columns": ["strain_percent", "lowest_phonon", "stiffness_of_the_softest_long_wave_GPa"], "rows": ["10.0 | 2.94 THz at q = (0.5, 0.5, -0.5) | 34.4", "16.0 | 2.93 THz at Γ | 18.8", "18.0 | 3.55 THz at Γ | 56.4", "20.0 | 3.70i THz at Γ | –", "22.0 | 8.42i THz at Γ | –", "30.0 | 4.01i THz at Γ | –"]}, "path_PBEsol_strain_percent_and_stress_GPa": "0.0 -0.01; 0.8 1.51; 2.0 3.69; 4.0 7.18; 6.0 10.6; 8.0 13.8; 10.0 16.5; 12.0 18.3; 13.0 18.9; 13.5 18.7; 14.0 19.0; 14.5 19.4; 15.0 21.0; 15.2 22.0; 15.5 23.1; 16.0 25.3; 18.0 35.4; 20.0 47.9; 22.0 63.0; 24.0 72.5; 25.0 73.4; 26.0 72.1; 27.0 73.5; 28.0 78.0; 30.0 85.0", "path_RPBE_strain_percent_and_stress_GPa": "0.0 -0.01; 0.8 1.82; 2.0 4.25; 4.0 8.01; 6.0 11.6; 8.0 15.2; 10.0 18.5; 12.0 21.7; 14.0 24.1; 16.0 25.6; 18.0 31.8; 19.0 36.6; 20.0 41.8; 22.0 54.3; 23.8 67.0; 24.0 68.1; 24.5 66.7; 25.0 66.8; 25.5 66.7; 26.0 65.2", "at_the_highest_stress_r2SCAN": {"space_group": "P2_1/c (14)", "stresses_xx_yy_zz_yz_xz_xy_GPa_tension_positive": [0.21, 0.13, -97.0, 0.01, 0.0, 0.0], "bonds_in_the_cell_with_their_lengths_unstrained_and_here_ang": ["4 Hf–O: 2.04 to 2.30", "2 O–O: 2.57 to 2.89", "4 Hf–O: 2.05 to 2.19", "4 O–O: 2.53 to 2.65", "4 Hf–O: 2.16 to 2.19", "4 Hf–O: 2.14 to 2.16", "4 Hf–O: 2.24 to 2.19", "4 Hf–O: 2.23 to 2.15", "4 Hf–O: 2.14 to 2.05"], "new_neighbours_ang": ["4 O–O: 1.85", "4 Hf–O: 2.05"], "structure": {"cell_ang": [[0.0, -5.535, -0.005], [5.712, 0.0, 0.0], [0.0, 0.0, 3.697]], "atoms_ang": ["Hf 0.148 -1.438 0.923", "Hf 3.004 -4.097 0.920", "Hf 5.563 -4.097 2.768", "Hf 2.707 -1.438 2.771", "O 2.308 -0.636 0.924", "O 5.163 -4.898 0.920", "O 3.404 -4.898 2.768", "O 0.548 -0.636 2.772", "O 4.281 -2.580 1.843", "O 1.425 -2.954 0.000", "O 1.430 -2.954 1.848", "O 4.286 -2.580 3.692"]}}, "notes_on_the_results": {"doubts": ["In r²SCAN the structure changes abruptly, or the stress dips, just past 25.5% strain and 89.7 GPa, so its highest stress may be another form's.", "In PBEsol the structure changes abruptly, or the stress dips, just past 13.0% strain and 18.9 GPa, so its highest stress may be another form's."]}, "run_times": ["r²SCAN relaxation of the crystal, in VASP (12 atoms): 410 s on 32 vCPUs (AMD EPYC).", "r²SCAN relaxations along the path, in VASP, 3 runs (12 atoms): 357 to 1,258 s each on 32 vCPUs (AMD EPYC, Intel Xeon).", "r²SCAN single point at the peak, and a trial of moments, in VASP (12 atoms): 154 s on 32 vCPUs (AMD EPYC).", "HSE06 single point at the peak, in VASP (12 atoms): 775 s on 32 vCPUs (AMD EPYC).", "r²SCAN single point at the peak, in VASP (12 atoms): 24 s on 32 vCPUs (AMD EPYC).", "r²SCAN phonons and stiffness of the unstrained crystal, in VASP (24 atoms): 1,465 s on 32 vCPUs (Intel Xeon).", "r²SCAN phonons and stiffness of the strained crystal, in VASP, 6 runs (24 atoms): 1,964 to 3,223 s each on 32 vCPUs (AMD EPYC, Intel Xeon).", "PBEsol relaxation of the crystal, in VASP (12 atoms): 222 s on 32 vCPUs (AMD EPYC).", "PBEsol relaxations along the path, in VASP, 2 runs (12 atoms): 1,000 to 1,295 s each on 32 vCPUs (AMD EPYC).", "RPBE relaxation of the crystal, in VASP (12 atoms): 280 s on 32 vCPUs (AMD EPYC).", "RPBE relaxations along the path, in VASP, 3 runs (12 atoms): 353 to 1,259 s each on 32 vCPUs (AMD EPYC, Intel Xeon)."]}